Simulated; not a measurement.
{"film": "amorphous In–Zn oxide (In:Zn = 2:1)", "defect": "one H in an oxygen vacancy", "series": "Single H atoms in oxygen vacancies in amorphous In–Zn oxide (In:Zn = 2:1), from site to site", "method": "Plane-wave PAW DFT in our DFT code, at the one k-point (¼, ¼, ¼) and at the film's own fixed lattice. r²SCAN found the structures, with the middle of a smooth cutoff at 330 eV in the searches and then at 540 eV. HSE06, DD-PBE0 and HISS are single points at those structures, at 510 eV. DD-PBE0 has 1/ε∞ = 0.246 of exact exchange, by the film's calculated ε∞, and HISS is a double range-separated hybrid. An even number of electrons was relaxed without spin, and then tested for a lower magnetic state in r²SCAN, but in the hybrids only at saddles with a narrow gap. \"HSE06, relaxed\" is no single point, but has each structure converged again in HSE06. At each charge DFT relaxed starting structures about the site, and for a full shell that stayed there a learned potential proposed more. The lowest form at the site was taken, which needn't be the lowest in the cell. Where hops were searched, it then settled, step by step, into any lower minimum that it reaches with its electrons kept, either over less than 0.2 eV or, if that minimum is no hop away, by a way no higher than its lowest hop. Values are for the settled form unless they say otherwise. Only forms with the H on metal were searched, and a hydroxyl beside trapped electrons may lie lower. Further electrons count as the defect's if a metal within 4.2 Å of the H has a good share of them, so their trap may be a new bond beside it. Some starts at −1 moved metals or an O by 1 to 3 Å to make room for one, and how fast such a form arises is unknown. The learned potential followed up only the first round of those starts, and only where that gave a new or lower form. A hop moves an O or H by over 1.5 Å to another site, or changes what an H is bonded to. It keeps any trapped electrons at every minimum and saddle on its way, and in r²SCAN has a barrier back of at least 0.15 eV. Its barrier is r²SCAN's highest saddle over the start, with no zero-point energy or correction for images. Where it has several, those within 0.1 eV of that one were tested too, and some lower ones, as where its prefactor is large. Its rate adds the waiting time over any of them that lengthens the wait by a quarter or more in some method. An untested one may still be the slowest. A rate is along that one way, and counts no time in any minimum but the start. A hop's end may fall further. A single hop may be undone, so these aren't the activation energies of diffusion. Climbing-image nudged elastic bands (NEBs) ran towards the likeliest neighbouring minima. A saddle was sought at each hump, and any that converged was relaxed down both sides, until saddles, or NEBs with no hump, joined the two ends, or a few rounds had run. The lowest hops found are given, with each sort of end in turn. Rates are from harmonic transition-state theory with quantum modes and no thermal expansion, times Skodje and Truhlar's tunnelling factor for a parabolic barrier. A prefactor is one saddle's rate divided by exp(−barrier/kT), so it includes the zero-point energy, which the barrier leaves out. Every method's rate has r²SCAN's prefactor, in which any other mode within 15 cm⁻¹ of zero counts as 15. The modes are the whole cell's, at the lower cutoff. Structures and charges are r²SCAN's. In, Ga and Zn count as bonded to O within 2.65, 2.35 and 2.5 Å, and to H within 2.45, 2.2 and 2.25. A bond to O is broken or made if it passes that by 0.15 Å on both sides. Coordinates are in Å from the O, the vacant site, the H or the middle of two H.", "film's_making": "The film is modelled by 8 cubic, periodic and stoichiometric cells of 168 atoms, with no surface and no hydrogen of their own. A learned potential cooled each from a melt, at 30 K/ps from 1,900 to 700 K, at no pressure. Most compositions were cooled more slowly, but those like this one then tend to crystallise. r²SCAN relaxed the cells to zero pressure, though a cube keeps a shear stress of about 1 GPa, and aged them: it put a vacancy (neutral, and +2) or a proton at each O, or a hydride beside each metal atom, relaxed, undid that and relaxed again, and kept any form that was over 0.04 eV lower with no O–O or metal–metal bond. A wider search can still find lower ones. A sputtered or ALD film isn't made so, and its structure may differ.", "known_errors": "At 34 sites r²SCAN's search was repeated with twice the effort and another seed. Of their 50 lowest barriers, 37 stayed within 0.05 eV. The rest moved by a median of 24%, and three several-fold, mostly as the defect began in another form. At the full cutoff and with opposite finite differences, 12 hops' r²SCAN prefactors moved by 0.08 of a decade (root mean square; 20%), but the harmonic approximation itself wasn't tested. Converged again in cells eight times as large, in r²SCAN at the lower cutoff, 61 barriers moved by 0.10 eV (root mean square; 12% of their mean), and most where the defect rearranges the film widely. Nine more had saddles whose filled level lay over r²SCAN's conduction edge or within 0.3 eV of it, and at least four of those ionised. Even with their electrons kept at the defect, the nine fell by 25% on average (17% in HSE06 at those structures), and two by over 75%. At the same structures, 31 r²SCAN barriers differed in VASP by 0.05 eV (root mean square; 6%). Against the RPA at the same structures, 36 barriers of defects with H were on average 12% lower in r²SCAN, and 7 to 8% in HSE06 and DD-PBE0, while HISS's scattered by 12%. For 24 of bare vacancies, the root mean square difference was 5% in HSE06 and DD-PBE0, 10% in r²SCAN and 14% in HISS.", "lab_check": "We found no measured barrier or rate that is known to be this defect's, so these values are unchecked. Models of films' anneals and transistors' drift that were built on like calculations have missed their tests against measurements.", "cell": {"atoms": "In48 Zn24 O96", "side_Å": 13.0, "film's_density_g/cm³": 6.48}, "site": "cell 2, site 156 (In3Zn), an O that was chosen at random, apart from its cell's others", "charges": [{"charge": "+1", "start": {"vacant_O_site_in_the_perfect_film": {"its_metals_(and_how_many_O_each_has)": "Zn at 2.09 Å (4 O), In at 2.15 Å (6 O), In at 2.17 Å (5 O), In at 2.21 Å (6 O)", "Bader_charge_e": -1.28, "electron's_potential_energy_over_the_mean_at_O_eV": -0.01}, "hydrogen_is": "H on metal", "hydrogen": [{"nearest_O_Å": 2.588, "its_metals": "Zn at 1.76 Å (3 O), In at 1.84 Å (5 O)", "Bader_charge_e": -0.42}]}, "search": "65 relaxations at neighbouring places, 21 NEBs and 31 saddles", "ionising": "It can give electrons to the conduction band, as it becomes a hydroxyl. In r²SCAN the lowest such way found has its top 0.79 eV over the start. That is only an upper bound, and has no rate, since the band lies well over its true edge at this k-point. That way is lower than any hop that was found at this charge, so in r²SCAN it would probably ionise first.", "hops": [{"hop": "H moves among the metals", "saddles_on_the_way": 2, "H_moves_Å": [4.12], "film's_change": {"furthest_move": "O by 0.98 Å", "move_over_0.5_Å": "2 O, 1 Zn and 1 In", "bonds_broken": "2 In–O and 1 Zn–O", "bonds_made": "1 In–O"}, "saddle": {"its_unstable_mode_moves_most": "H", "hydrogen": [{"nearest_O_Å": 2.234, "its_metals": "Zn at 1.64 Å (4 O), Zn at 1.67 Å (3 O)", "Bader_charge_e": -0.36}], "atoms_within_3.5_Å_of_the_moving_H_xyz": "H 0.00 0.00 0.00; Zn -0.74 -0.63 1.32; Zn 1.11 0.87 -0.90; O -1.18 -1.86 -0.39; O 1.62 1.15 1.05; O -0.24 0.57 -2.30; Zn -1.72 1.57 -1.39; In -0.62 -1.55 -2.42; O -1.33 1.01 2.43; In 2.45 -0.73 1.46; O 0.60 -1.50 2.51; O -1.41 2.84 0.03; O -3.31 0.80 -0.38", "imaginary_wavenumber_cm⁻¹": 384}, "end": {"hydrogen_is": "H on metal", "hydrogen": [{"nearest_O_Å": 2.411, "its_metals": "Zn at 1.71 Å (4 O), Zn at 1.81 Å (4 O), Zn at 2.02 Å (4 O)", "Bader_charge_e": -0.43}]}, "end_over_the_start_eV": {"r²SCAN": 1.3, "HSE06": 1.35, "DD-PBE0": 1.36, "HISS": 1.45, "HSE06, relaxed": 1.34}, "barrier_eV": {"r²SCAN": 1.68, "HSE06": 1.75, "DD-PBE0": 1.76, "HISS": 1.8, "HSE06, relaxed": 1.74}, "barrier's_range_across_methods": {"eV": 0.12, "percent_of_their_mean": 7}, "zero-point_change_eV": -0.01, "rates": {"100 °C": {"prefactor_THz": 170.0, "log10_of_the_rate_per_second": {"r²SCAN": -8.5, "HSE06": -9.4, "DD-PBE0": -9.5, "HISS": -10.1, "HSE06, relaxed": -9.2}, "range_in_decades": 1.6, "H's_rate_over_D's": 1.4}, "250 °C": {"prefactor_THz": 200.0, "log10_of_the_rate_per_second": {"r²SCAN": -1.9, "HSE06": -2.5, "DD-PBE0": -2.6, "HISS": -3.1, "HSE06, relaxed": -2.4}, "range_in_decades": 1.2, "H's_rate_over_D's": 1.3}, "400 °C": {"prefactor_THz": 210.0, "log10_of_the_rate_per_second": {"r²SCAN": 1.7, "HSE06": 1.2, "DD-PBE0": 1.2, "HISS": 0.8, "HSE06, relaxed": 1.3}, "range_in_decades": 0.9, "H's_rate_over_D's": 1.3}}}, {"hop": "from H on metal to a hydroxyl", "saddles_on_the_way": 5, "H_moves_Å": [2.43], "film's_change": {"furthest_move": "O by 1.30 Å", "move_over_0.5_Å": "9 O, 2 Zn and 3 In", "bonds_broken": "7 In–O and 4 Zn–O", "bonds_made": "6 In–O and 2 Zn–O"}, "saddle": {"its_unstable_mode_moves_most": "H", "hydrogen": [{"nearest_O_Å": 1.491, "its_metals": "In at 1.78 Å (4 O), In at 2.22 Å (5 O)", "Bader_charge_e": -0.09}], "atoms_within_3.5_Å_of_the_moving_H_xyz": "H 0.00 0.00 0.00; O 0.79 0.58 -1.12; In -0.45 -1.73 -0.07; In 0.67 1.67 1.30; O -1.16 1.97 0.32; Zn -0.80 1.69 -1.68; O 1.71 -2.08 0.21; In 2.74 -0.26 -0.67; Zn -2.66 1.00 0.90; O -0.41 -1.85 -2.32; O 2.66 0.96 1.13; O -2.67 -1.70 -0.44; In 0.67 -0.21 -3.19; O -2.41 0.81 -2.36", "imaginary_wavenumber_cm⁻¹": 1238}, "end": {"hydrogen_is": "a hydroxyl", "hydrogen": [{"nearest_O_Å": 0.979, "next_O_Å": 2.27, "between_those_O_Å": 2.72, "nearest_O's_metals": "Zn at 2.12 Å (5 O), In at 2.25 Å (6 O), In at 2.25 Å (5 O)", "Bader_charge_e": 0.47}], "trapped_electrons": {"of_the_highest_filled_level": "In with 4 O has 20% (and gains 0.76 e)"}}, "end_over_the_start_eV": {"r²SCAN": 1.23, "HSE06": 1.09, "DD-PBE0": 1.12, "HISS": 1.2, "HSE06, relaxed": 1.08}, "barrier_eV": {"r²SCAN": 2.12, "HSE06": 2.05, "DD-PBE0": 2.08, "HISS": 2.07, "HSE06, relaxed": 2.07}, "barrier's_range_across_methods": {"eV": 0.07, "percent_of_their_mean": 3}, "zero-point_change_eV": 0.02, "rates": {"100 °C": {"prefactor_THz": 32.0, "log10_of_the_rate_per_second": {"r²SCAN": -15.1, "HSE06": -14.2, "DD-PBE0": -14.5, "HISS": -14.4, "HSE06, relaxed": -14.4}, "range_in_decades": 0.9, "H's_rate_over_D's": 3.3}, "250 °C": {"prefactor_THz": 19.0, "log10_of_the_rate_per_second": {"r²SCAN": -7.2, "HSE06": -6.5, "DD-PBE0": -6.7, "HISS": -6.7, "HSE06, relaxed": -6.7}, "range_in_decades": 0.7, "H's_rate_over_D's": 2.0}, "400 °C": {"prefactor_THz": 16.0, "log10_of_the_rate_per_second": {"r²SCAN": -2.7, "HSE06": -2.2, "DD-PBE0": -2.3, "HISS": -2.3, "HSE06, relaxed": -2.3}, "range_in_decades": 0.5, "H's_rate_over_D's": 1.7}}, "notes": ["At the end, in r²SCAN, the highest filled level lies over the conduction edge or within 0.3 eV of it, so in a larger cell the band may take its electrons."]}, {"hop": "from H on metal to a hydroxyl", "saddles_on_the_way": 4, "H_moves_Å": [4.15], "film's_change": {"furthest_move": "O by 1.32 Å", "move_over_0.5_Å": "10 O, 2 Zn and 3 In", "bonds_broken": "5 In–O and 5 Zn–O", "bonds_made": "6 In–O and 3 Zn–O"}, "saddle": {"its_unstable_mode_moves_most": "H", "hydrogen": [{"nearest_O_Å": 1.459, "its_metals": "In at 1.81 Å (3 O), Zn at 2.01 Å (3 O)", "Bader_charge_e": -0.09}], "atoms_within_3.5_Å_of_the_moving_H_xyz": "H 0.00 0.00 0.00; O -1.21 0.78 0.25; In 0.20 -1.50 0.99; Zn -0.98 0.46 -1.70; O 0.61 1.32 -2.17; In -0.45 2.77 0.45; In 2.40 1.05 -1.15; Zn -2.67 -0.53 0.89; O 1.64 2.59 0.21; O 1.13 -0.95 2.75; O 2.97 0.43 0.91; O -1.68 -1.79 2.11; O -0.37 -3.37 0.23", "imaginary_wavenumber_cm⁻¹": 1238}, "end": {"hydrogen_is": "a hydroxyl", "hydrogen": [{"nearest_O_Å": 0.987, "next_O_Å": 1.98, "between_those_O_Å": 2.76, "nearest_O's_metals": "In at 2.14 Å (5 O), In at 2.38 Å (5 O), In at 2.39 Å (4 O)", "Bader_charge_e": 0.6}], "trapped_electrons": {"of_the_highest_filled_level": "In with 4 O has 18% (and gains 0.62 e), Zn with 3 O has 17% (and gains 0.41 e)", "closest_of_those_metals": "In–Zn at 2.63 Å, against 3.01 in the perfect film"}}, "end_over_the_start_eV": {"r²SCAN": 0.45, "HSE06": 0.37, "DD-PBE0": 0.38, "HISS": 0.43}, "barrier_eV": {"r²SCAN": 2.31, "HSE06": 2.35, "DD-PBE0": 2.37, "HISS": 2.51, "HSE06, relaxed": 2.35}, "barrier's_range_across_methods": {"eV": 0.2, "percent_of_their_mean": 8}, "zero-point_change_eV": -0.02, "rates": {"100 °C": {"prefactor_THz": 520.0, "log10_of_the_rate_per_second": {"r²SCAN": -16.5, "HSE06": -17.1, "DD-PBE0": -17.3, "HISS": -19.2, "HSE06, relaxed": -17.1}, "range_in_decades": 2.6, "H's_rate_over_D's": 3.5}, "250 °C": {"prefactor_THz": 260.0, "log10_of_the_rate_per_second": {"r²SCAN": -7.9, "HSE06": -8.3, "DD-PBE0": -8.4, "HISS": -9.8, "HSE06, relaxed": -8.2}, "range_in_decades": 1.9, "H's_rate_over_D's": 2.1}, "400 °C": {"prefactor_THz": 200.0, "log10_of_the_rate_per_second": {"r²SCAN": -3.0, "HSE06": -3.3, "DD-PBE0": -3.4, "HISS": -4.5, "HSE06, relaxed": -3.3}, "range_in_decades": 1.5, "H's_rate_over_D's": 1.7}}, "notes": ["At the end, relaxing in HSE06 led to another structure, with a move of 0.8 Å, so that has no value."]}]}], "note_on_the_runs": "A run of rough relaxations has up to four, with the time of all and the steps of the longest.", "run_times": ["rough r²SCAN relaxations of a search, in our DFT code, 9 runs (168 atoms): 428 to 809 s each on 4 vCPUs (AMD EPYC).", "rough r²SCAN bands, with their saddles and descents, in our DFT code, 21 runs (168 atoms): 75 to 1,781 s each on 8 vCPUs (AMD EPYC, Intel Xeon).", "rough r²SCAN relaxations of a search, in our DFT code, 17 runs (168 atoms): 274 to 503 s each on 8 vCPUs (AMD EPYC).", "r²SCAN saddle search and single point, in our DFT code, 4 runs (168 atoms): 194 to 232 s each on 8 vCPUs (AMD EPYC).", "single points in HSE06, DD-PBE0, HISS, with the search for lower states, in our DFT code, 6 runs (168 atoms): 38 to 112 s each on one H200.", "HSE06 saddle search and single point, in our DFT code, 3 runs (168 atoms): 29 to 32 s each on one H200.", "r²SCAN relaxation and single point, in our DFT code, 3 runs (168 atoms): 169 to 285 s each on 8 vCPUs (AMD EPYC).", "HSE06 relaxation and single point, in our DFT code, 3 runs (168 atoms): 21 to 28 s each on one H200.", "the whole cell's rough r²SCAN force constants, by finite differences, in our DFT code, 4 runs (168 atoms): 178 to 193 s each on one H200."]}